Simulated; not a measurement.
{"title": "Ordered monolayers of R–SH (R = octadecyl) on bare Ta(110)", "method": "Plane-wave PAW DFT in VASP 6.6.1, at 0 K with no vibrations. rev-vdW-DF2 relaxed the structures, and r²SCAN+rVV10, optB88-vdW and BEEF-vdW are single points on those. The three vdW-DFs use VASP's recommended PAW datasets at 500 eV, and r²SCAN+rVV10 harder ones at 600 eV. The single points have real-space projectors, a dipole correction and on a metal a finer mesh of k-points than the relaxations. Smearing is Gaussian, of 0.15 eV on a metal and otherwise 0.03, and energies are extrapolated to none. At each density, rigid molecules with extended chains were packed from random starts, the learned potential PET-MAD-S with D3 relaxed and varied the best of those, and DFT relaxed the lowest few. The free molecule is the lowest of up to four conformers, with its chain extended.", "known_errors": "This kind of calculation missed our marks against measured monolayers, each of which was compared at its measured density, or else at the one with the lowest energy per molecule. For 33 layers the change of work function was off by 0.5 to 0.6 eV (69 to 87%, by the functional), mostly too negative, which is about as poor as guessing one value. Only 8 of those were measured from a clean face, and there rev-vdW-DF2 was off by 0.4 eV (56%). The tilts of 22 were off by 23° (109%), mostly too large. The thicknesses of 13 were off by 18%, and the densities of 18 by 19%, both mostly too small. The energies are unchecked. A second, harder search of 55 random layers found a packing over 0.1 eV lower for 3 of them, by up to 0.3 eV (16%). It moved their changes of work function, which depend strongly on the packing, by about 0.14 eV (12%) on average, and by up to 1.6 eV. Finer k-points moved 16 layers' energies by at most 0.02 eV (0.3% on average). The layer is a perfect crystal with at most three molecules in its cell, on a flat face. So small a cell can space the heads unevenly, which overstates a layer's crowding. A real layer has disordered chains, domains and pinholes, and may rebuild the face, as thiolates do on Cu, Ag and Au by binding adatoms. The search started from the stated form of the head, with acidic protons free to move, so another form may be lower. No barrier to forming the layer, or to its falling apart, was calculated. The energies leave out the entropy that a gas loses on binding, and any solvent, so they don't by themselves say which density forms. ", "face": {"name": "bare Ta(110)", "made": "The slab was cut from the bulk crystal, with 4 atomic layers. The lowest 2 are held at the bulk's places. It keeps the lattice constants of r²SCAN+rVV10, and was relaxed again in each layer's own cell."}, "molecule": {"formula": "C₁₈H₃₈S", "smiles": "SCCCCCCCCCCCCCCCCCC", "R": "octadecyl"}, "equation": "R–SH → RS* + ½ H₂", "notation": "* marks what is on the face, and a negative energy is downhill from the clean face and the gas. A tilt is from the face's normal, and the thickness runs from the clean face's highest atom to each molecule's highest, both other than H, and is averaged over the cell's molecules. The change of work function is that of the vacuum level over the face, against that under the slab.", "layers": [{"molecules_per_nm²": 5.21, "area_per_molecule_Å²": 19.2, "molecules_in_the_cell": 2, "k_points": "6×8", "energy_of_the_equation_per_molecule_eV": {"rev-vdW-DF2": -4.04, "r²SCAN+rVV10": -4.36, "optB88-vdW": -4.59, "BEEF-vdW": -3.27}, "energy_per_area_in_rev-vdW-DF2_eV_per_nm²": -21.1, "change_of_work_function_eV": {"rev-vdW-DF2": -2.59, "r²SCAN+rVV10": -2.78, "optB88-vdW": -2.55, "BEEF-vdW": -2.53}, "work_function_of_the_clean_slab_eV": {"rev-vdW-DF2": 5.02, "r²SCAN+rVV10": 5.02, "optB88-vdW": 4.99, "BEEF-vdW": 5.02}, "tilt_of_each_tail_degrees": [29, 28], "thickness_Å": 22.2, "gauche_bonds_within_the_cell's_tails": 0, "each_molecule's_bonds_to_the_face_Å": ["S–Ta 2.44, S–Ta 2.46, S–Ta 2.52", "S–Ta 2.40, S–Ta 2.47, S–Ta 2.66, S–Ta 2.71"], "packings_relaxed_with_the_potential": 80, "DFT's_other_packings_above_it_eV_per_molecule": [0.02, 0.02]}, {"molecules_per_nm²": 4.35, "area_per_molecule_Å²": 23.0, "molecules_in_the_cell": 1, "k_points": "8×10", "energy_of_the_equation_per_molecule_eV": {"rev-vdW-DF2": -4.21, "r²SCAN+rVV10": -4.5, "optB88-vdW": -4.72, "BEEF-vdW": -3.74}, "energy_per_area_in_rev-vdW-DF2_eV_per_nm²": -18.3, "change_of_work_function_eV": {"rev-vdW-DF2": -2.43, "r²SCAN+rVV10": -2.59, "optB88-vdW": -2.38, "BEEF-vdW": -2.35}, "work_function_of_the_clean_slab_eV": {"rev-vdW-DF2": 5.04, "r²SCAN+rVV10": 5.0, "optB88-vdW": 4.99, "BEEF-vdW": 5.01}, "tilt_of_each_tail_degrees": [37], "thickness_Å": 20.4, "gauche_bonds_within_the_cell's_tails": 0, "each_molecule's_bonds_to_the_face_Å": ["S–Ta 2.42, S–Ta 2.42, S–Ta 2.75, S–Ta 2.77"], "packings_relaxed_with_the_potential": 60, "DFT's_other_packings_above_it_eV_per_molecule": [0.03, 0.04]}, {"molecules_per_nm²": 3.72, "area_per_molecule_Å²": 26.8, "molecules_in_the_cell": 2, "k_points": "4×8", "energy_of_the_equation_per_molecule_eV": {"rev-vdW-DF2": -4.3, "r²SCAN+rVV10": -4.63, "optB88-vdW": -4.8, "BEEF-vdW": -3.71}, "energy_per_area_in_rev-vdW-DF2_eV_per_nm²": -16.0, "change_of_work_function_eV": {"rev-vdW-DF2": -2.14, "r²SCAN+rVV10": -2.3, "optB88-vdW": -2.11, "BEEF-vdW": -2.08}, "work_function_of_the_clean_slab_eV": {"rev-vdW-DF2": 4.99, "r²SCAN+rVV10": 5.01, "optB88-vdW": 4.99, "BEEF-vdW": 5.01}, "tilt_of_each_tail_degrees": [50, 49], "thickness_Å": 17.3, "gauche_bonds_within_the_cell's_tails": 0, "each_molecule's_bonds_to_the_face_Å": ["S–Ta 2.41, S–Ta 2.43, S–Ta 2.69, S–Ta 2.81", "S–Ta 2.42, S–Ta 2.43, S–Ta 2.75, S–Ta 2.76"], "packings_relaxed_with_the_potential": 78, "DFT's_other_packings_above_it_eV_per_molecule": [0.06, 0.11]}], "between_the_densities": {"molecules_per_nm²_with_the_lowest_energy_per_molecule": {"rev-vdW-DF2": 3.72, "r²SCAN+rVV10": 3.72, "optB88-vdW": 3.72, "BEEF-vdW": 4.35}, "one_density_is_within_0.05_eV_of_the_lowest_in_every_method": true, "energy_of_each_added_molecule_eV": {"from 3.72 to 4.35 per nm²": {"rev-vdW-DF2": -3.7, "r²SCAN+rVV10": -3.7, "optB88-vdW": -4.2, "BEEF-vdW": -3.9}, "from 4.35 to 5.21 per nm²": {"rev-vdW-DF2": -3.2, "r²SCAN+rVV10": -3.7, "optB88-vdW": -4.0, "BEEF-vdW": -0.9}}, "note": "An added molecule's energy is a small difference between two layers, which magnifies their errors several times."}, "structure_of_one_layer": {"molecules_per_nm²": 4.35, "cell_Å": [[4.754, 2.689, 0.0], [-3.803, 2.689, 0.0], [0.0, 0.0, 48.0]], "atoms_Å": ["Ta 0.95 1.34 1.00 held", "Ta 1.90 2.69 3.33 held", "Ta -1.93 1.31 5.63", "Ta -1.03 2.59 7.90", "Ta 0.00 4.03 1.00 held", "Ta 0.00 0.00 3.33 held", "Ta 0.97 1.38 5.63", "Ta 1.89 2.69 8.08", "Ta -1.90 1.34 1.00 held", "Ta -0.95 2.69 3.33 held", "Ta -0.00 4.03 5.68", "Ta 0.07 0.10 7.91", "S 3.78 1.35 9.56", "C 3.57 1.41 11.41", "C 3.56 2.83 11.93", "C 3.13 2.89 13.40", "C 3.10 4.31 13.98", "C 2.62 4.35 15.42", "C 2.57 5.76 16.01", "C 2.07 5.80 17.45", "C 2.02 7.21 18.04", "C 1.51 7.25 19.49", "C 1.46 8.65 20.08", "C 0.95 8.68 21.52", "C 0.91 10.09 22.12", "C 0.40 10.12 23.56", "C 0.36 11.52 24.17", "C -0.15 11.53 25.61", "C -0.17 12.93 26.23", "C -0.67 12.95 27.68", "C -0.66 14.34 28.30", "H 2.61 0.90 11.59", "H 4.38 0.80 11.84", "H 2.88 3.45 11.31", "H 4.56 3.29 11.80", "H 3.81 2.26 14.02", "H 2.13 2.43 13.51", "H 2.44 4.94 13.35", "H 4.11 4.76 13.91", "H 1.61 3.90 15.49", "H 3.27 3.72 16.05", "H 3.58 6.22 15.96", "H 1.92 6.40 15.38", "H 2.71 5.16 18.08", "H 1.06 5.35 17.50", "H 3.03 7.66 18.00", "H 1.38 7.85 17.41", "H 2.16 6.60 20.12", "H 0.50 6.79 19.53", "H 2.48 9.10 20.04", "H 0.82 9.30 19.45", "H -0.06 8.23 21.56", "H 1.59 8.04 22.15", "H 1.92 10.54 22.08", "H 0.27 10.74 21.49", "H 1.04 9.46 24.19", "H -0.62 9.67 23.60", "H -0.28 12.17 23.54", "H 1.37 11.96 24.13", "H -1.17 11.10 25.65", "H 0.48 10.87 26.23", "H 0.85 13.36 26.20", "H -0.80 13.60 25.62", "H -0.05 12.26 28.29", "H -1.69 12.53 27.71", "H -1.03 14.33 29.33", "H -1.29 15.04 27.72", "H 0.36 14.76 28.31"]}, "run_times": ["rev-vdW-DF2 relaxation of a molecule in VASP, with the learned potential PET-MAD-S choosing the steps, 2 runs (57 atoms): 484 to 577 s each on 32 vCPUs (AMD EPYC).", "single points of a molecule in VASP, in rev-vdW-DF2, optB88-vdW, BEEF-vdW (57 atoms): 556 s on 32 vCPUs (AMD EPYC).", "single points of a molecule in VASP, in r²SCAN+rVV10 (57 atoms): 564 s on 32 vCPUs (AMD EPYC).", "rev-vdW-DF2 relaxation of a molecule in VASP, with the learned potential PET-MAD-S choosing the steps (2 atoms): 160 s on 8 vCPUs (AMD EPYC).", "single points of a molecule in VASP, in rev-vdW-DF2, optB88-vdW, BEEF-vdW (2 atoms): 206 s on 8 vCPUs (AMD EPYC).", "single points of a molecule in VASP, in r²SCAN+rVV10 (2 atoms): 183 s on 8 vCPUs (AMD EPYC).", "search over packings with the learned potential PET-MAD-S and D3, 2 runs (132 to 140 atoms): 609 to 764 s each on 32 vCPUs (AMD EPYC).", "rev-vdW-DF2 relaxation in VASP, with the learned potential PET-MAD-S choosing the steps, 11 runs (68 to 140 atoms): 2,488 to 27,721 s each on 32 vCPUs (AMD EPYC, Intel Xeon).", "rev-vdW-DF2 relaxation in VASP, with the learned potential PET-MAD-S choosing the steps, 9 runs (12 to 28 atoms): 603 to 3,220 s each on 16 vCPUs (AMD EPYC, Intel Xeon).", "single points in VASP, in rev-vdW-DF2, optB88-vdW, BEEF-vdW, 6 runs (68 to 140 atoms): 2,720 to 5,537 s each on 32 vCPUs (AMD EPYC, Intel Xeon).", "single points in VASP, in rev-vdW-DF2, optB88-vdW, BEEF-vdW, 6 runs (12 to 28 atoms): 2,483 to 9,049 s each on 16 vCPUs (AMD EPYC, Intel Xeon).", "single points in VASP, in r²SCAN+rVV10, 6 runs (12 to 140 atoms): 2,747 to 9,404 s each on 32 vCPUs (AMD EPYC, Intel Xeon).", "single points in VASP, in rev-vdW-DF2, with spin, 3 runs (68 to 140 atoms): 1,102 to 1,789 s each on 32 vCPUs (AMD EPYC, Intel Xeon).", "search over packings with the learned potential PET-MAD-S and D3 (68 atoms): 309 s on 16 vCPUs (AMD EPYC)."]}